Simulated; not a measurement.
{"series": "Ordered monolayers: R–OH → RO* + H*; bare monoclinic WO₃(001); 3.69 molecules per nm²", "what_changes": "the tail", "about": "These values are gathered from the members' own records, and the series may have further members that aren't given here. A pair of members is compared in the methods that have both. The methods disagree on it if two put it in opposite orders, each by more than any stated margin, and it's otherwise too close to tell if one is within that margin. Signs are counted likewise. A percentage is null where the mean size is within the margin. Agreement between methods doesn't show that they're right.", "quantities": [{"quantity": "the energy of the equation, per molecule, in eV", "methods_and_checks": ["Plane-wave PAW DFT in VASP 6.6.1, at 0 K with no vibrations. rev-vdW-DF2 relaxed the structures, and r²SCAN+rVV10, optB88-vdW and BEEF-vdW are single points on those. These calculations missed our marks against measured monolayers, as their changes of work function are off by 69 to 87%, mostly too negative, and their energies are unchecked. A second, harder search of 55 random layers found a packing over 0.1 eV lower for 3 of them, by up to 0.3 eV (16%). It moved their changes of work function, which depend strongly on the packing, by about 0.14 eV (12%) on average, and by up to 1.6 eV."], "members": [{"member": "R = butyl", "note": "Protons moved as it relaxed. In each cell the molecules have given none to the face, where by the equation they give 2. The values are of the relaxed structure.", "rev-vdW-DF2": -1.51, "r²SCAN+rVV10": -1.59, "optB88-vdW": -1.72, "BEEF-vdW": -1.08}, {"member": "R = phenyl", "note": "Protons moved as it relaxed. In each cell the molecules have given none to the face, where by the equation they give 2. The values are of the relaxed structure.", "rev-vdW-DF2": -1.29, "r²SCAN+rVV10": -1.41, "optB88-vdW": -1.51, "BEEF-vdW": -0.82}, {"member": "R = octyl", "note": "Protons moved as it relaxed. In each cell the molecules have given none to the face, where by the equation they give 2. The values are of the relaxed structure.", "rev-vdW-DF2": -1.78, "r²SCAN+rVV10": -1.89, "optB88-vdW": -2.14, "BEEF-vdW": -1.28}, {"member": "R = 1H,1H,2H,2H-perfluorodecyl", "note": "Protons moved as it relaxed. In each cell the molecules have given none to the face, where by the equation they give 2. The values are of the relaxed structure.", "rev-vdW-DF2": -1.87, "r²SCAN+rVV10": -2.09, "optB88-vdW": -2.43, "BEEF-vdW": -1.72}, {"member": "R = dodecyl", "note": "Protons moved as it relaxed. In each cell the molecules have given none to the face, where by the equation they give 2. The values are of the relaxed structure.", "rev-vdW-DF2": -2.17, "r²SCAN+rVV10": -2.28, "optB88-vdW": -2.66, "BEEF-vdW": -1.59}, {"member": "R = octadecyl", "note": "Protons moved as it relaxed. In each cell the molecules have given none to the face, where by the equation they give 2. The values are of the relaxed structure.", "rev-vdW-DF2": -2.66, "r²SCAN+rVV10": -2.76, "optB88-vdW": -3.36, "BEEF-vdW": -2.01}], "agreement": {"margin": 0.1, "all methods": {"on_each_member's_sign": {"agree": 6, "disagree": 0}, "on_each_pair's_order": {"agree": 13, "disagree": 1, "too_close_to_tell": 1}}, "r²SCAN+rVV10 against rev-vdW-DF2": {"on_each_member's_sign": {"agree": 6, "disagree": 0}, "on_each_pair's_order": {"agree": 14, "disagree": 0, "too_close_to_tell": 1}, "mean_difference": -0.123, "mean_absolute_difference_as_percent_of_the_mean_size": 6.6, "mean_absolute_difference_in_changes_between_members_as_percent_of_their_mean_size": 8.5}, "optB88-vdW against rev-vdW-DF2": {"on_each_member's_sign": {"agree": 6, "disagree": 0}, "on_each_pair's_order": {"agree": 14, "disagree": 0, "too_close_to_tell": 1}, "mean_difference": -0.423, "mean_absolute_difference_as_percent_of_the_mean_size": 22.5, "mean_absolute_difference_in_changes_between_members_as_percent_of_their_mean_size": 40.4}, "BEEF-vdW against rev-vdW-DF2": {"on_each_member's_sign": {"agree": 6, "disagree": 0}, "on_each_pair's_order": {"agree": 13, "disagree": 1, "too_close_to_tell": 1}, "mean_difference": 0.463, "mean_absolute_difference_as_percent_of_the_mean_size": 24.6, "mean_absolute_difference_in_changes_between_members_as_percent_of_their_mean_size": 33.4}}}, {"quantity": "the change of work function, in eV", "methods_and_checks": ["Plane-wave PAW DFT in VASP 6.6.1, at 0 K with no vibrations. rev-vdW-DF2 relaxed the structures, and r²SCAN+rVV10, optB88-vdW and BEEF-vdW are single points on those. These calculations missed our marks against measured monolayers, as their changes of work function are off by 69 to 87%, mostly too negative, and their energies are unchecked. A second, harder search of 55 random layers found a packing over 0.1 eV lower for 3 of them, by up to 0.3 eV (16%). It moved their changes of work function, which depend strongly on the packing, by about 0.14 eV (12%) on average, and by up to 1.6 eV."], "members": [{"member": "R = butyl", "note": "Protons moved as it relaxed. In each cell the molecules have given none to the face, where by the equation they give 2. The values are of the relaxed structure.", "rev-vdW-DF2": -2.04, "r²SCAN+rVV10": -2.04, "optB88-vdW": -2.05, "BEEF-vdW": -2.02}, {"member": "R = phenyl", "note": "Protons moved as it relaxed. In each cell the molecules have given none to the face, where by the equation they give 2. The values are of the relaxed structure.", "rev-vdW-DF2": -1.29, "r²SCAN+rVV10": -1.27, "optB88-vdW": -1.3, "BEEF-vdW": -1.26}, {"member": "R = octyl", "note": "Protons moved as it relaxed. In each cell the molecules have given none to the face, where by the equation they give 2. The values are of the relaxed structure.", "rev-vdW-DF2": -1.83, "r²SCAN+rVV10": -1.83, "optB88-vdW": -1.83, "BEEF-vdW": -1.81}, {"member": "R = 1H,1H,2H,2H-perfluorodecyl", "note": "Protons moved as it relaxed. In each cell the molecules have given none to the face, where by the equation they give 2. The values are of the relaxed structure.", "rev-vdW-DF2": -0.4, "r²SCAN+rVV10": -0.39, "optB88-vdW": -0.4, "BEEF-vdW": -0.36}, {"member": "R = dodecyl", "note": "Protons moved as it relaxed. In each cell the molecules have given none to the face, where by the equation they give 2. The values are of the relaxed structure.", "rev-vdW-DF2": -1.99, "r²SCAN+rVV10": -2.0, "optB88-vdW": -2.0, "BEEF-vdW": -1.97}, {"member": "R = octadecyl", "note": "Protons moved as it relaxed. In each cell the molecules have given none to the face, where by the equation they give 2. The values are of the relaxed structure.", "rev-vdW-DF2": -1.8, "r²SCAN+rVV10": -1.81, "optB88-vdW": -1.81, "BEEF-vdW": -1.79}], "agreement": {"margin": 0.3, "all methods": {"on_each_member's_sign": {"agree": 6, "disagree": 0}, "on_each_pair's_order": {"agree": 9, "disagree": 0, "too_close_to_tell": 6}}, "r²SCAN+rVV10 against rev-vdW-DF2": {"on_each_member's_sign": {"agree": 6, "disagree": 0}, "on_each_pair's_order": {"agree": 9, "disagree": 0, "too_close_to_tell": 6}, "mean_difference": 0.00167, "mean_absolute_difference_as_percent_of_the_mean_size": 0.5, "mean_absolute_difference_in_changes_between_members_as_percent_of_their_mean_size": 2.0}, "optB88-vdW against rev-vdW-DF2": {"on_each_member's_sign": {"agree": 6, "disagree": 0}, "on_each_pair's_order": {"agree": 9, "disagree": 0, "too_close_to_tell": 6}, "mean_difference": -0.00667, "mean_absolute_difference_as_percent_of_the_mean_size": 0.4, "mean_absolute_difference_in_changes_between_members_as_percent_of_their_mean_size": 0.8}, "BEEF-vdW against rev-vdW-DF2": {"on_each_member's_sign": {"agree": 6, "disagree": 0}, "on_each_pair's_order": {"agree": 9, "disagree": 0, "too_close_to_tell": 6}, "mean_difference": 0.0233, "mean_absolute_difference_as_percent_of_the_mean_size": 1.5, "mean_absolute_difference_in_changes_between_members_as_percent_of_their_mean_size": 1.7}}}]}